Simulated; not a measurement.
{"material": "amorphous Si₆₃Y₃₇ oxynitride with 16% N", "family": "silicate, aluminate and oxynitride glasses", "design": {"Al": 0, "Mg": 0, "Sr": 0, "La": 0, "Y": 37, "Sc": 0, "Ta": 0, "Ti": 0, "nitrogen": 16}, "nominal_atomic_percent": {"Si": 23.5, "Y": 13.8, "O": 52.66, "N": 10.03}, "method": "One small cell of this glass, which a learned potential quenched from the melt. r²SCAN in the DFT code relaxed the atoms without spin, in a cell whose volume the potential had set, and HSE06 was run on the result. A gap lies between a cell's highest filled and lowest empty levels at Γ, so tail and defect states count. The formation energy is from the elements' crystals and O₂ and N₂ molecules, with no correction. The quench is many orders of magnitude faster than any real melt's, and the glass has no hydrogen or pores, so a deposited film may be denser or lighter. This composition may crystallise, unmix or lose nitrogen when it is really melted.", "check_against_measurements": "None of these values has been checked against measurements.", "atoms_in_the_cell": {"N": 8, "O": 44, "Si": 19, "Y": 12}, "shows_crystalline_order": false, "formation_energy_ev_per_atom": -2.954, "r2scan_gap_ev": 3.826, "hse06_gap_ev": 4.762, "relaxation": {"converged": true, "steps": 7, "energy_change_ev": -0.115, "largest_force_left_ev_per_angstrom": 0.051}, "structure_from_the_learned_potential": {"cubic_cell_side_angstrom": 10.352, "positions_angstrom": {"N": [[6.407, 9.406, 7.485], [7.995, 5.593, 0.057], [4.54, 3.143, 0.267], [8.559, 8.891, 9.177], [0.929, 9.778, 9.947], [5.568, 0.102, 4.271], [1.602, 5.429, 5.851], [1.431, 2.409, 5.907]], "O": [[3.425, 5.396, 2.291], [1.708, 3.403, 3.729], [8.506, 9.999, 1.939], [0.685, 0.896, 3.55], [7.386, 5.533, 4.911], [3.613, 6.771, 6.86], [7.806, 2.003, 3.854], [9.863, 4.351, 4.906], [5.396, 1.051, 1.745], [10.334, 7.213, 0.2], [7.264, 2.593, 0.984], [9.319, 1.399, 10.153], [5.392, 3.57, 2.818], [10.311, 4.695, 1.269], [0.929, 8.306, 5.672], [7.566, 7.748, 3.328], [6.706, 1.46, 8.84], [2.559, 0.098, 5.144], [7.158, 1.331, 6.149], [10.022, 8.19, 3.397], [2.713, 5.048, 10.09], [8.489, 7.6, 6.656], [6.684, 6.999, 8.453], [7.102, 4.117, 7.459], [3.044, 7.421, 4.33], [5.26, 5.842, 10.29], [2.555, 9.371, 7.701], [4.738, 1.009, 7.081], [1.303, 1.83, 8.654], [5.653, 6.218, 2.987], [4.22, 5.048, 4.864], [3.329, 1.565, 3.321], [0.21, 0.154, 7.026], [5.762, 7.456, 5.376], [8.287, 9.921, 4.525], [10.276, 5.069, 9.012], [2.977, 7.882, 9.932], [6.293, 8.028, 0.518], [3.729, 9.399, 2.475], [0.552, 7.973, 8.13], [3.611, 0.179, 9.794], [1.124, 1.917, 0.97], [4.277, 4.346, 8.217], [9.458, 2.592, 7.344]], "Si": [[4.632, 4.94, 3.247], [6.755, 6.642, 10.085], [6.313, 0.711, 7.438], [1.989, 1.537, 4.382], [7.64, 8.304, 7.838], [4.275, 4.603, 9.842], [3.045, 6.215, 5.408], [0.576, 1.116, 10.029], [5.695, 2.669, 1.431], [4.493, 0.424, 3.005], [7.096, 0.699, 4.594], [1.058, 9.134, 7.015], [9.69, 5.662, 0.098], [10.136, 8.5, 9.551], [1.086, 3.956, 5.156], [2.585, 9.368, 9.43], [0.471, 1.773, 7.167], [6.622, 6.792, 4.206], [8.62, 8.986, 3.225]], "Y": [[8.186, 3.343, 9.194], [1.94, 3.888, 1.544], [4.248, 7.478, 1.395], [9.332, 1.777, 2.201], [7.189, 10.196, 0.073], [5.703, 5.656, 6.905], [8.081, 3.414, 5.679], [4.448, 9.229, 6.01], [1.677, 9.078, 3.681], [9.749, 6.682, 5.23], [3.77, 1.999, 8.691], [1.854, 6.047, 8.337]]}}, "structure_relaxed_by_dft": {"cubic_cell_side_angstrom": 10.352, "positions_angstrom": {"N": [[6.408, 9.393, 7.433], [8.015, 5.573, 0.003], [4.58, 3.149, 0.226], [8.551, 8.877, 9.166], [0.912, 9.755, 9.954], [5.558, 0.119, 4.276], [1.613, 5.433, 5.83], [1.413, 2.414, 5.911]], "O": [[3.443, 5.384, 2.262], [1.661, 3.393, 3.731], [8.526, 9.971, 1.979], [0.689, 0.896, 3.559], [7.289, 5.497, 4.958], [3.612, 6.826, 6.799], [7.82, 1.975, 3.846], [9.846, 4.368, 4.935], [5.394, 1.078, 1.761], [10.321, 7.206, 0.213], [7.279, 2.591, 0.986], [9.299, 1.356, 10.182], [5.418, 3.603, 2.794], [10.321, 4.681, 1.266], [0.978, 8.307, 5.692], [7.625, 7.691, 3.361], [6.74, 1.422, 8.836], [2.581, 0.11, 5.125], [7.157, 1.338, 6.149], [10.039, 8.194, 3.436], [2.713, 5.029, 10.095], [8.497, 7.581, 6.651], [6.684, 6.998, 8.441], [7.065, 4.098, 7.462], [3.023, 7.398, 4.242], [5.262, 5.858, 10.276], [2.545, 9.395, 7.737], [4.755, 1.011, 7.11], [1.264, 1.824, 8.665], [5.644, 6.247, 2.99], [4.208, 5.061, 4.841], [3.324, 1.61, 3.321], [0.202, 0.146, 7.016], [5.749, 7.481, 5.361], [8.265, 9.886, 4.561], [10.332, 5.08, 9.011], [2.988, 7.895, 9.949], [6.321, 8.022, 0.536], [3.735, 9.43, 2.468], [0.538, 7.952, 8.132], [3.552, 0.223, 9.834], [1.122, 1.9, 0.956], [4.235, 4.393, 8.206], [9.432, 2.585, 7.342]], "Si": [[4.642, 4.958, 3.234], [6.768, 6.634, 10.078], [6.329, 0.698, 7.438], [1.987, 1.556, 4.383], [7.637, 8.298, 7.819], [4.28, 4.618, 9.832], [3.044, 6.239, 5.367], [0.556, 1.091, 10.037], [5.703, 2.676, 1.421], [4.486, 0.457, 3.014], [7.099, 0.689, 4.601], [1.062, 9.129, 7.042], [9.705, 5.647, 0.086], [10.125, 8.475, 9.55], [1.066, 3.962, 5.161], [2.575, 9.378, 9.458], [0.45, 1.762, 7.169], [6.614, 6.784, 4.217], [8.629, 8.969, 3.275]], "Y": [[8.126, 3.317, 9.187], [1.955, 3.86, 1.536], [4.274, 7.501, 1.418], [9.346, 1.779, 2.21], [7.258, 10.208, 0.089], [5.706, 5.685, 6.886], [8.051, 3.41, 5.671], [4.455, 9.24, 6.013], [1.691, 9.107, 3.681], [9.798, 6.706, 5.248], [3.731, 1.996, 8.674], [1.884, 6.027, 8.333]]}}, "run_times": ["a learned potential's quench at 7 K/ps in LAMMPS, 4 melts to a run, 4 runs (397 to 402 atoms): 3,435 to 4,429 s each on 4 vCPUs (AMD EPYC, Intel Xeon).", "a learned potential's quench of 6 small cells in LAMMPS (83 atoms): 251 s on 4 vCPUs (AMD EPYC).", "r²SCAN relaxation, 6 runs (78 to 83 atoms): 23 to 76 s each on 16 vCPUs (AMD EPYC, Intel Xeon).", "r²SCAN single point, 6 runs (78 to 83 atoms): 6 to 9 s each on 16 vCPUs (AMD EPYC, Intel Xeon).", "HSE06 single point, 6 runs (78 to 83 atoms): 13 to 21 s each on 16 vCPUs (AMD EPYC, Intel Xeon)."]}